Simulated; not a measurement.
{"series": "Thermal ALD from Ni(CH2CHCH2)Cp and SiHCl3 and then H2", "what_changes": "the film or its face", "about": "These values are gathered from the members' own records, and the series may have further members that aren't given here. A pair of members is compared in the methods that have both. The methods disagree on it if two put it in opposite orders, each by more than any stated margin, and it's otherwise too close to tell if one is within that margin. Signs are counted likewise. A percentage is null where the mean size is within the margin. Agreement between methods doesn't show that they're right.", "quantities": [{"quantity": "the lowest temperature at which the precursor by itself goes on depositing its metal, or a carbide, nitride, oxide or phosphide of it, in K", "methods_and_checks": ["Our own mean-field simulations of thermal ALD on one face of the film, every 25 °C from 50 to 650 °C, with rate constants from plane-wave DFT: rev-vdW-DF2's structures and vibrations, and each functional's single points. Doses are 10 Pa of the precursor for 2 s and 100 Pa of each co-reactant for 10 s. optB88-vdW is close kin to rev-vdW-DF2, and RPBE has no dispersion, which can give a molecule a false barrier to landing. The model has only the film's own surface and buries free carbon only where a quantity says so, so it can miss the decomposition that ends a real window. It assumes that by-products never return, so that an uphill cycle can run, that a dose of Si or B limits itself, and that just one layer of a compound film can react in a cycle, and mixes freely. It also assumes that H and a co-reactant's own species don't crowd the precursor's, though in DFT's layers they do. Many windows rest on that, so a note gives rev-vdW-DF2's value with shared crowding where it differs. Each cycle has its own list of steps, whose choice can change a carbon-bearing precursor's growth hundreds of times, and decide whether there is any. A full layer can jam, since a step's products need their whole size in it, which can give a false lack of growth. Growth can be very sensitive to those sizes: making one residue 7% smaller cut one cycle's a hundredfold, and giving fragments that differ only in H their own sizes, in place of one, moved some onsets by over 200 K, in several functionals alike. Growth counts as the film's where it's near its composition, the precursor doesn't go on depositing with its residues, and no one foreign solid stays favoured, with over one atom a nm² of its foreign elements on the face, through all the doses (in unlimited growth, the precursor's) of the last cycle, or of most of the last ones where they swing. One usually is after some dose, so a real film may be impure. Growth doesn't count as self-limited where a longer dose of the precursor, or of a co-reactant with Al or Zn, was found to raise the deposit steeply, to several layers. All four functionals put every checked deposition from a halide, a carbonyl or RuO4 too far uphill, by about half of its enthalpy's mean size, so a lack of growth, or etching, may be false even where they agree. This model missed our pass mark against published processes (70% of each outcome right, and temperatures within 50 K, better than guessing their median and 75% in order). So did an earlier version, whose cases guided its changes. It ran at its own doses, on flat faces, and is fitted to no case, but wasn't built blind to any. Growth counted, self-limited or not, at any temperature that the paper tried, unless one foreign solid stayed favoured. The figures are rev-vdW-DF2's. Its new cases are too few for a pass. Of 6 processes that grew the metal, it grew it in 3, but all of those are just old cases with one more dose. In 6 that grew an oxide or a nitride, it grew no metal, but nothing else either. For 7 precursors, its temperatures of decomposition were a mean 219 K from the published ones (42% of the absolute temperature; +162 K with its sign), or 120 K (23%; +40 K) if their carbon can become graphite, against 85 K for guessing their median. Many of the published ones are only upper bounds, and one is disputed. On the old cases, which are no test of the changes, it grew the metal in 19 of the 24 that did (RPBE in 4, and rev-vdW-DF2 in 2 if every adsorbate crowds every other), and wrongly in 3 of the 11 that didn't. It was off by 78 K (16%; +58 K) in 18 lowest reported temperatures of growth, against 47 K for guessing, and by 267 K (50%; +255 K) in 8 of decomposition, or 126 K (24%; +37 K) with graphite, against 86 K. Temperatures outside 50 to 650 °C count as those ends, and without graphite 9 of the 15 precursors didn't decompose below 650 °C. Most of the processes that grew the metal burn the ligands of Ru, Rh or Ir, and none confirms the model's growth from a chloride, or of a silicide or an aluminide. The model also missed our pass mark on published processes for Co, Cu, Ni, Pt, W and four nitrides, with no silicide or aluminide among them. They were listed beforehand, but the model was then changed after runs on closely related cycles, and a few weren't calculated. In rev-vdW-DF2 it grew the metal in 13 of 15 that did (7 if every adsorbate crowds every other, and 4 in RPBE), though two of those were only a Cu precursor's own decomposition. The count stayed at 13 until more of nitrogen's steps were added, which made it 14, but that came after these results had been seen, so the gain is no test. It grew the metal in just 2 of 12 more that had been set aside as poorer tests. It grew a conducting nitride in 2 of 10 that did, and only from 450 °C. Of 28 that gave an oxide, another nitride or nothing, it wrongly grew the conductor in 11 (4 with that crowding), and nothing in 14. With O₂ or O₃ as the only co-reactant, all 12 processes of Co, Cu, Ni and W really gave oxides, but it gave the metal in 7. It was off by a mean 122 K (23% of the absolute temperature; +89 K with its sign) in 11 lowest reported temperatures of growth, most of all on the nitrides, against 79 K for guessing their median. In 11 temperatures of decomposition, many only bounds and none on Cu or Ni, it was off by 264 K (51%; +264 K), or 135 K (26%; +84 K) with graphite, against 66 K. Those figures count as 650 °C the 2 that didn't grow below that, and the 7 that didn't decompose (1 with graphite)."], "members": [{"member": "NiSi(010)", "note": "With shared crowding, 598 K. Any metal from the precursor by itself grows at this compound face's rates, though it would soon cover the face, so such growth may be false. As the precursor lands, a ligand already lets go of much of its hold on the metal, so its binding includes that, and its first barriers aren't those of the whole molecule. Whether a search finds such a form is partly chance, and can make similar precursors' binding differ by over 2 eV. The precursor's carbon has no sink in the model's main runs, so any that stays shuts the face, and limits the growth by assumption. A lack of deposition by the precursor alone, or a window's upper end, is therefore no sign that it's stable. In the other limit, if its carbon can also become graphite with no barrier, which may be too easy, the precursor alone first goes on depositing at 175 °C in rev-vdW-DF2. Only bare C atoms and chains become graphite, so any other fragments can jam the face, and delay that by over 100 K. Near or below the simulated amounts of Ni*, DFT's layers rebuild the face or react, so their saturation is unsure, and a real face may go on reacting.", "rev-vdW-DF2": 798.0, "r²SCAN+rVV10": 873.0, "optB88-vdW": 773.0, "RPBE": 548.0}, {"member": "NiSi(111)", "note": "No temperature can be given in rev-vdW-DF2, r²SCAN+rVV10, optB88-vdW and RPBE. The precursor's carbon has no sink in the model's main runs, so any that stays shuts the face, and limits the growth by assumption. A lack of deposition by the precursor alone, or a window's upper end, is therefore no sign that it's stable. In the other limit, if its carbon can also become graphite with no barrier, which may be too easy, the precursor alone still stops up to 650 °C in rev-vdW-DF2. Other residues, or fragments that don't reach bare C, can still shut the face, so that is no sign of stability either."}, {"member": "NiSi₂(111)", "note": "No temperature can be given in RPBE. With shared crowding, 823 K. Any metal from the precursor by itself grows at this compound face's rates, though it would soon cover the face, so such growth may be false. The precursor's carbon has no sink in the model's main runs, so any that stays shuts the face, and limits the growth by assumption. A lack of deposition by the precursor alone, or a window's upper end, is therefore no sign that it's stable. In the other limit, if its carbon can also become graphite with no barrier, which may be too easy, the precursor alone first goes on depositing at 550 °C in rev-vdW-DF2. Only bare C atoms and chains become graphite, so any other fragments can jam the face, and delay that by over 100 K. Near or below the simulated amounts of Ni*, DFT's layers rebuild the face or react, so their saturation is unsure, and a real face may go on reacting.", "rev-vdW-DF2": 873.0, "r²SCAN+rVV10": 898.0, "optB88-vdW": 873.0}, {"member": "δ-Ni₂Si(100)", "note": "No temperature can be given in rev-vdW-DF2, optB88-vdW and RPBE. With shared crowding, 673 K. Any metal from the precursor by itself grows at this compound face's rates, though it would soon cover the face, so such growth may be false. As the precursor lands, a ligand already lets go of much of its hold on the metal, so its binding includes that, and its first barriers aren't those of the whole molecule. Whether a search finds such a form is partly chance, and can make similar precursors' binding differ by over 2 eV. The precursor's carbon has no sink in the model's main runs, so any that stays shuts the face, and limits the growth by assumption. A lack of deposition by the precursor alone, or a window's upper end, is therefore no sign that it's stable. In the other limit, if its carbon can also become graphite with no barrier, which may be too easy, the precursor alone first goes on depositing at 475 °C in rev-vdW-DF2. Only bare C atoms and chains become graphite, so any other fragments can jam the face, and delay that by over 100 K.", "r²SCAN+rVV10": 873.0}], "agreement": {"margin": 25.0, "all methods but RPBE": {"on_each_member's_sign": {"agree": 2, "disagree": 0}, "on_each_pair's_order": {"agree": 0, "disagree": 0, "too_close_to_tell": 1}}, "all methods": {"on_each_member's_sign": {"agree": 2, "disagree": 0}, "on_each_pair's_order": {"agree": 0, "disagree": 0, "too_close_to_tell": 1}}, "rev-vdW-DF2 against r²SCAN+rVV10": {"on_each_member's_sign": {"agree": 2, "disagree": 0}, "on_each_pair's_order": {"agree": 0, "disagree": 0, "too_close_to_tell": 1}, "mean_difference": -50.0, "mean_absolute_difference_as_percent_of_the_mean_size": 5.6, "mean_absolute_difference_in_changes_between_members_as_percent_of_their_mean_size": null}, "optB88-vdW against r²SCAN+rVV10": {"on_each_member's_sign": {"agree": 2, "disagree": 0}, "on_each_pair's_order": {"agree": 0, "disagree": 0, "too_close_to_tell": 1}, "mean_difference": -62.5, "mean_absolute_difference_as_percent_of_the_mean_size": 7.1, "mean_absolute_difference_in_changes_between_members_as_percent_of_their_mean_size": null}}}, {"quantity": "the lowest temperature at which one dose of the precursor by itself leaves a C atom a nm² in broken ligands, in K", "methods_and_checks": ["Our own mean-field simulations of thermal ALD on one face of the film, every 25 °C from 50 to 650 °C, with rate constants from plane-wave DFT: rev-vdW-DF2's structures and vibrations, and each functional's single points. Doses are 10 Pa of the precursor for 2 s and 100 Pa of each co-reactant for 10 s. optB88-vdW is close kin to rev-vdW-DF2, and RPBE has no dispersion, which can give a molecule a false barrier to landing. The model has only the film's own surface and buries free carbon only where a quantity says so, so it can miss the decomposition that ends a real window. It assumes that by-products never return, so that an uphill cycle can run, that a dose of Si or B limits itself, and that just one layer of a compound film can react in a cycle, and mixes freely. It also assumes that H and a co-reactant's own species don't crowd the precursor's, though in DFT's layers they do. Many windows rest on that, so a note gives rev-vdW-DF2's value with shared crowding where it differs. Each cycle has its own list of steps, whose choice can change a carbon-bearing precursor's growth hundreds of times, and decide whether there is any. A full layer can jam, since a step's products need their whole size in it, which can give a false lack of growth. Growth can be very sensitive to those sizes: making one residue 7% smaller cut one cycle's a hundredfold, and giving fragments that differ only in H their own sizes, in place of one, moved some onsets by over 200 K, in several functionals alike. Growth counts as the film's where it's near its composition, the precursor doesn't go on depositing with its residues, and no one foreign solid stays favoured, with over one atom a nm² of its foreign elements on the face, through all the doses (in unlimited growth, the precursor's) of the last cycle, or of most of the last ones where they swing. One usually is after some dose, so a real film may be impure. Growth doesn't count as self-limited where a longer dose of the precursor, or of a co-reactant with Al or Zn, was found to raise the deposit steeply, to several layers. All four functionals put every checked deposition from a halide, a carbonyl or RuO4 too far uphill, by about half of its enthalpy's mean size, so a lack of growth, or etching, may be false even where they agree. This model missed our pass mark against published processes (70% of each outcome right, and temperatures within 50 K, better than guessing their median and 75% in order). So did an earlier version, whose cases guided its changes. It ran at its own doses, on flat faces, and is fitted to no case, but wasn't built blind to any. Growth counted, self-limited or not, at any temperature that the paper tried, unless one foreign solid stayed favoured. The figures are rev-vdW-DF2's. Its new cases are too few for a pass. Of 6 processes that grew the metal, it grew it in 3, but all of those are just old cases with one more dose. In 6 that grew an oxide or a nitride, it grew no metal, but nothing else either. For 7 precursors, its temperatures of decomposition were a mean 219 K from the published ones (42% of the absolute temperature; +162 K with its sign), or 120 K (23%; +40 K) if their carbon can become graphite, against 85 K for guessing their median. Many of the published ones are only upper bounds, and one is disputed. On the old cases, which are no test of the changes, it grew the metal in 19 of the 24 that did (RPBE in 4, and rev-vdW-DF2 in 2 if every adsorbate crowds every other), and wrongly in 3 of the 11 that didn't. It was off by 78 K (16%; +58 K) in 18 lowest reported temperatures of growth, against 47 K for guessing, and by 267 K (50%; +255 K) in 8 of decomposition, or 126 K (24%; +37 K) with graphite, against 86 K. Temperatures outside 50 to 650 °C count as those ends, and without graphite 9 of the 15 precursors didn't decompose below 650 °C. Most of the processes that grew the metal burn the ligands of Ru, Rh or Ir, and none confirms the model's growth from a chloride, or of a silicide or an aluminide. The model also missed our pass mark on published processes for Co, Cu, Ni, Pt, W and four nitrides, with no silicide or aluminide among them. They were listed beforehand, but the model was then changed after runs on closely related cycles, and a few weren't calculated. In rev-vdW-DF2 it grew the metal in 13 of 15 that did (7 if every adsorbate crowds every other, and 4 in RPBE), though two of those were only a Cu precursor's own decomposition. The count stayed at 13 until more of nitrogen's steps were added, which made it 14, but that came after these results had been seen, so the gain is no test. It grew the metal in just 2 of 12 more that had been set aside as poorer tests. It grew a conducting nitride in 2 of 10 that did, and only from 450 °C. Of 28 that gave an oxide, another nitride or nothing, it wrongly grew the conductor in 11 (4 with that crowding), and nothing in 14. With O₂ or O₃ as the only co-reactant, all 12 processes of Co, Cu, Ni and W really gave oxides, but it gave the metal in 7. It was off by a mean 122 K (23% of the absolute temperature; +89 K with its sign) in 11 lowest reported temperatures of growth, most of all on the nitrides, against 79 K for guessing their median. In 11 temperatures of decomposition, many only bounds and none on Cu or Ni, it was off by 264 K (51%; +264 K), or 135 K (26%; +84 K) with graphite, against 66 K. Those figures count as 650 °C the 2 that didn't grow below that, and the 7 that didn't decompose (1 with graphite)."], "members": [{"member": "NiSi(010)", "note": "Perhaps lower in rev-vdW-DF2, r²SCAN+rVV10, optB88-vdW and RPBE. With shared crowding, 348 K. Any metal from the precursor by itself grows at this compound face's rates, though it would soon cover the face, so such growth may be false. As the precursor lands, a ligand already lets go of much of its hold on the metal, so its binding includes that, and its first barriers aren't those of the whole molecule. Whether a search finds such a form is partly chance, and can make similar precursors' binding differ by over 2 eV. The precursor's carbon has no sink in the model's main runs, so any that stays shuts the face, and limits the growth by assumption. A lack of deposition by the precursor alone, or a window's upper end, is therefore no sign that it's stable. In the other limit, if its carbon can also become graphite with no barrier, which may be too easy, the precursor alone first goes on depositing at 175 °C in rev-vdW-DF2. Only bare C atoms and chains become graphite, so any other fragments can jam the face, and delay that by over 100 K. Near or below the simulated amounts of Ni*, DFT's layers rebuild the face or react, so their saturation is unsure, and a real face may go on reacting.", "rev-vdW-DF2": 323.0, "r²SCAN+rVV10": 323.0, "optB88-vdW": 323.0, "RPBE": 323.0}, {"member": "NiSi(111)", "note": "Perhaps lower in rev-vdW-DF2, r²SCAN+rVV10 and optB88-vdW. With shared crowding, 473 K. The precursor's carbon has no sink in the model's main runs, so any that stays shuts the face, and limits the growth by assumption. A lack of deposition by the precursor alone, or a window's upper end, is therefore no sign that it's stable. In the other limit, if its carbon can also become graphite with no barrier, which may be too easy, the precursor alone still stops up to 650 °C in rev-vdW-DF2. Other residues, or fragments that don't reach bare C, can still shut the face, so that is no sign of stability either.", "rev-vdW-DF2": 323.0, "r²SCAN+rVV10": 323.0, "optB88-vdW": 323.0, "RPBE": 448.0}, {"member": "NiSi₂(111)", "note": "Perhaps lower in rev-vdW-DF2, r²SCAN+rVV10, optB88-vdW and RPBE. With shared crowding, 448 K. Any metal from the precursor by itself grows at this compound face's rates, though it would soon cover the face, so such growth may be false. The precursor's carbon has no sink in the model's main runs, so any that stays shuts the face, and limits the growth by assumption. A lack of deposition by the precursor alone, or a window's upper end, is therefore no sign that it's stable. In the other limit, if its carbon can also become graphite with no barrier, which may be too easy, the precursor alone first goes on depositing at 550 °C in rev-vdW-DF2. Only bare C atoms and chains become graphite, so any other fragments can jam the face, and delay that by over 100 K. Near or below the simulated amounts of Ni*, DFT's layers rebuild the face or react, so their saturation is unsure, and a real face may go on reacting.", "rev-vdW-DF2": 323.0, "r²SCAN+rVV10": 323.0, "optB88-vdW": 323.0, "RPBE": 323.0}, {"member": "δ-Ni₂Si(100)", "note": "Perhaps lower in rev-vdW-DF2, r²SCAN+rVV10, optB88-vdW and RPBE. Any metal from the precursor by itself grows at this compound face's rates, though it would soon cover the face, so such growth may be false. As the precursor lands, a ligand already lets go of much of its hold on the metal, so its binding includes that, and its first barriers aren't those of the whole molecule. Whether a search finds such a form is partly chance, and can make similar precursors' binding differ by over 2 eV. The precursor's carbon has no sink in the model's main runs, so any that stays shuts the face, and limits the growth by assumption. A lack of deposition by the precursor alone, or a window's upper end, is therefore no sign that it's stable. In the other limit, if its carbon can also become graphite with no barrier, which may be too easy, the precursor alone first goes on depositing at 475 °C in rev-vdW-DF2. Only bare C atoms and chains become graphite, so any other fragments can jam the face, and delay that by over 100 K.", "rev-vdW-DF2": 323.0, "r²SCAN+rVV10": 323.0, "optB88-vdW": 323.0, "RPBE": 323.0}], "agreement": {"margin": 25.0, "all methods but RPBE": {"on_each_member's_sign": {"agree": 4, "disagree": 0}, "on_each_pair's_order": {"agree": 0, "disagree": 0, "too_close_to_tell": 6}}, "all methods": {"on_each_member's_sign": {"agree": 4, "disagree": 0}, "on_each_pair's_order": {"agree": 0, "disagree": 0, "too_close_to_tell": 6}}, "r²SCAN+rVV10 against rev-vdW-DF2": {"on_each_member's_sign": {"agree": 4, "disagree": 0}, "on_each_pair's_order": {"agree": 0, "disagree": 0, "too_close_to_tell": 6}, "mean_difference": 0.0, "mean_absolute_difference_as_percent_of_the_mean_size": 0.0, "mean_absolute_difference_in_changes_between_members_as_percent_of_their_mean_size": null}, "optB88-vdW against rev-vdW-DF2": {"on_each_member's_sign": {"agree": 4, "disagree": 0}, "on_each_pair's_order": {"agree": 0, "disagree": 0, "too_close_to_tell": 6}, "mean_difference": 0.0, "mean_absolute_difference_as_percent_of_the_mean_size": 0.0, "mean_absolute_difference_in_changes_between_members_as_percent_of_their_mean_size": null}, "RPBE against rev-vdW-DF2": {"on_each_member's_sign": {"agree": 4, "disagree": 0}, "on_each_pair's_order": {"agree": 0, "disagree": 0, "too_close_to_tell": 6}, "mean_difference": 31.2, "mean_absolute_difference_as_percent_of_the_mean_size": 9.7, "mean_absolute_difference_in_changes_between_members_as_percent_of_their_mean_size": null}}}, {"quantity": "the lowest temperature at which the precursor by itself goes on depositing if its carbon can also become graphite with no barrier, in K", "methods_and_checks": ["Our own mean-field simulations of thermal ALD on one face of the film, every 25 °C from 50 to 650 °C, with rate constants from plane-wave DFT: rev-vdW-DF2's structures and vibrations, and each functional's single points. Doses are 10 Pa of the precursor for 2 s and 100 Pa of each co-reactant for 10 s. optB88-vdW is close kin to rev-vdW-DF2, and RPBE has no dispersion, which can give a molecule a false barrier to landing. The model has only the film's own surface and buries free carbon only where a quantity says so, so it can miss the decomposition that ends a real window. It assumes that by-products never return, so that an uphill cycle can run, that a dose of Si or B limits itself, and that just one layer of a compound film can react in a cycle, and mixes freely. It also assumes that H and a co-reactant's own species don't crowd the precursor's, though in DFT's layers they do. Many windows rest on that, so a note gives rev-vdW-DF2's value with shared crowding where it differs. Each cycle has its own list of steps, whose choice can change a carbon-bearing precursor's growth hundreds of times, and decide whether there is any. A full layer can jam, since a step's products need their whole size in it, which can give a false lack of growth. Growth can be very sensitive to those sizes: making one residue 7% smaller cut one cycle's a hundredfold, and giving fragments that differ only in H their own sizes, in place of one, moved some onsets by over 200 K, in several functionals alike. Growth counts as the film's where it's near its composition, the precursor doesn't go on depositing with its residues, and no one foreign solid stays favoured, with over one atom a nm² of its foreign elements on the face, through all the doses (in unlimited growth, the precursor's) of the last cycle, or of most of the last ones where they swing. One usually is after some dose, so a real film may be impure. Growth doesn't count as self-limited where a longer dose of the precursor, or of a co-reactant with Al or Zn, was found to raise the deposit steeply, to several layers. All four functionals put every checked deposition from a halide, a carbonyl or RuO4 too far uphill, by about half of its enthalpy's mean size, so a lack of growth, or etching, may be false even where they agree. This model missed our pass mark against published processes (70% of each outcome right, and temperatures within 50 K, better than guessing their median and 75% in order). So did an earlier version, whose cases guided its changes. It ran at its own doses, on flat faces, and is fitted to no case, but wasn't built blind to any. Growth counted, self-limited or not, at any temperature that the paper tried, unless one foreign solid stayed favoured. The figures are rev-vdW-DF2's. Its new cases are too few for a pass. Of 6 processes that grew the metal, it grew it in 3, but all of those are just old cases with one more dose. In 6 that grew an oxide or a nitride, it grew no metal, but nothing else either. For 7 precursors, its temperatures of decomposition were a mean 219 K from the published ones (42% of the absolute temperature; +162 K with its sign), or 120 K (23%; +40 K) if their carbon can become graphite, against 85 K for guessing their median. Many of the published ones are only upper bounds, and one is disputed. On the old cases, which are no test of the changes, it grew the metal in 19 of the 24 that did (RPBE in 4, and rev-vdW-DF2 in 2 if every adsorbate crowds every other), and wrongly in 3 of the 11 that didn't. It was off by 78 K (16%; +58 K) in 18 lowest reported temperatures of growth, against 47 K for guessing, and by 267 K (50%; +255 K) in 8 of decomposition, or 126 K (24%; +37 K) with graphite, against 86 K. Temperatures outside 50 to 650 °C count as those ends, and without graphite 9 of the 15 precursors didn't decompose below 650 °C. Most of the processes that grew the metal burn the ligands of Ru, Rh or Ir, and none confirms the model's growth from a chloride, or of a silicide or an aluminide. The model also missed our pass mark on published processes for Co, Cu, Ni, Pt, W and four nitrides, with no silicide or aluminide among them. They were listed beforehand, but the model was then changed after runs on closely related cycles, and a few weren't calculated. In rev-vdW-DF2 it grew the metal in 13 of 15 that did (7 if every adsorbate crowds every other, and 4 in RPBE), though two of those were only a Cu precursor's own decomposition. The count stayed at 13 until more of nitrogen's steps were added, which made it 14, but that came after these results had been seen, so the gain is no test. It grew the metal in just 2 of 12 more that had been set aside as poorer tests. It grew a conducting nitride in 2 of 10 that did, and only from 450 °C. Of 28 that gave an oxide, another nitride or nothing, it wrongly grew the conductor in 11 (4 with that crowding), and nothing in 14. With O₂ or O₃ as the only co-reactant, all 12 processes of Co, Cu, Ni and W really gave oxides, but it gave the metal in 7. It was off by a mean 122 K (23% of the absolute temperature; +89 K with its sign) in 11 lowest reported temperatures of growth, most of all on the nitrides, against 79 K for guessing their median. In 11 temperatures of decomposition, many only bounds and none on Cu or Ni, it was off by 264 K (51%; +264 K), or 135 K (26%; +84 K) with graphite, against 66 K. Those figures count as 650 °C the 2 that didn't grow below that, and the 7 that didn't decompose (1 with graphite)."], "members": [{"member": "NiSi(010)", "note": "With shared crowding, 523 K. Any metal from the precursor by itself grows at this compound face's rates, though it would soon cover the face, so such growth may be false. As the precursor lands, a ligand already lets go of much of its hold on the metal, so its binding includes that, and its first barriers aren't those of the whole molecule. Whether a search finds such a form is partly chance, and can make similar precursors' binding differ by over 2 eV. The precursor's carbon has no sink in the model's main runs, so any that stays shuts the face, and limits the growth by assumption. A lack of deposition by the precursor alone, or a window's upper end, is therefore no sign that it's stable. In the other limit, if its carbon can also become graphite with no barrier, which may be too easy, the precursor alone first goes on depositing at 175 °C in rev-vdW-DF2. Only bare C atoms and chains become graphite, so any other fragments can jam the face, and delay that by over 100 K. Near or below the simulated amounts of Ni*, DFT's layers rebuild the face or react, so their saturation is unsure, and a real face may go on reacting.", "rev-vdW-DF2": 448.0, "r²SCAN+rVV10": 473.0, "optB88-vdW": 473.0, "RPBE": 498.0}, {"member": "NiSi(111)", "note": "No temperature can be given in rev-vdW-DF2, r²SCAN+rVV10 and optB88-vdW. With shared crowding, 923 K. The precursor's carbon has no sink in the model's main runs, so any that stays shuts the face, and limits the growth by assumption. A lack of deposition by the precursor alone, or a window's upper end, is therefore no sign that it's stable. In the other limit, if its carbon can also become graphite with no barrier, which may be too easy, the precursor alone still stops up to 650 °C in rev-vdW-DF2. Other residues, or fragments that don't reach bare C, can still shut the face, so that is no sign of stability either.", "RPBE": 923.0}, {"member": "NiSi₂(111)", "note": "No temperature can be given in RPBE. Any metal from the precursor by itself grows at this compound face's rates, though it would soon cover the face, so such growth may be false. The precursor's carbon has no sink in the model's main runs, so any that stays shuts the face, and limits the growth by assumption. A lack of deposition by the precursor alone, or a window's upper end, is therefore no sign that it's stable. In the other limit, if its carbon can also become graphite with no barrier, which may be too easy, the precursor alone first goes on depositing at 550 °C in rev-vdW-DF2. Only bare C atoms and chains become graphite, so any other fragments can jam the face, and delay that by over 100 K. Near or below the simulated amounts of Ni*, DFT's layers rebuild the face or react, so their saturation is unsure, and a real face may go on reacting.", "rev-vdW-DF2": 823.0, "r²SCAN+rVV10": 873.0, "optB88-vdW": 848.0}, {"member": "δ-Ni₂Si(100)", "note": "With shared crowding, 673 K. Any metal from the precursor by itself grows at this compound face's rates, though it would soon cover the face, so such growth may be false. As the precursor lands, a ligand already lets go of much of its hold on the metal, so its binding includes that, and its first barriers aren't those of the whole molecule. Whether a search finds such a form is partly chance, and can make similar precursors' binding differ by over 2 eV. The precursor's carbon has no sink in the model's main runs, so any that stays shuts the face, and limits the growth by assumption. A lack of deposition by the precursor alone, or a window's upper end, is therefore no sign that it's stable. In the other limit, if its carbon can also become graphite with no barrier, which may be too easy, the precursor alone first goes on depositing at 475 °C in rev-vdW-DF2. Only bare C atoms and chains become graphite, so any other fragments can jam the face, and delay that by over 100 K.", "rev-vdW-DF2": 748.0, "r²SCAN+rVV10": 773.0, "optB88-vdW": 748.0, "RPBE": 748.0}], "agreement": {"margin": 25.0, "all methods but RPBE": {"on_each_member's_sign": {"agree": 3, "disagree": 0}, "on_each_pair's_order": {"agree": 3, "disagree": 0}}, "all methods": {"on_each_member's_sign": {"agree": 3, "disagree": 0}, "on_each_pair's_order": {"agree": 3, "disagree": 0}}, "r²SCAN+rVV10 against rev-vdW-DF2": {"on_each_member's_sign": {"agree": 3, "disagree": 0}, "on_each_pair's_order": {"agree": 3, "disagree": 0}, "mean_difference": 33.3, "mean_absolute_difference_as_percent_of_the_mean_size": 5.0, "mean_absolute_difference_in_changes_between_members_as_percent_of_their_mean_size": 6.7}, "optB88-vdW against rev-vdW-DF2": {"on_each_member's_sign": {"agree": 3, "disagree": 0}, "on_each_pair's_order": {"agree": 3, "disagree": 0}, "mean_difference": 16.7, "mean_absolute_difference_as_percent_of_the_mean_size": 2.5, "mean_absolute_difference_in_changes_between_members_as_percent_of_their_mean_size": 6.7}, "RPBE against rev-vdW-DF2": {"on_each_member's_sign": {"agree": 2, "disagree": 0}, "on_each_pair's_order": {"agree": 1, "disagree": 0}, "mean_difference": 25.0, "mean_absolute_difference_as_percent_of_the_mean_size": 4.2, "mean_absolute_difference_in_changes_between_members_as_percent_of_their_mean_size": 16.7}}}, {"quantity": "the width of the film's window of self-limited growth up to 400 °C, in K (25 for each temperature in it)", "methods_and_checks": ["Our own mean-field simulations of thermal ALD on one face of the film, every 25 °C from 50 to 650 °C, with rate constants from plane-wave DFT: rev-vdW-DF2's structures and vibrations, and each functional's single points. Doses are 10 Pa of the precursor for 2 s and 100 Pa of each co-reactant for 10 s. optB88-vdW is close kin to rev-vdW-DF2, and RPBE has no dispersion, which can give a molecule a false barrier to landing. The model has only the film's own surface and buries free carbon only where a quantity says so, so it can miss the decomposition that ends a real window. It assumes that by-products never return, so that an uphill cycle can run, that a dose of Si or B limits itself, and that just one layer of a compound film can react in a cycle, and mixes freely. It also assumes that H and a co-reactant's own species don't crowd the precursor's, though in DFT's layers they do. Many windows rest on that, so a note gives rev-vdW-DF2's value with shared crowding where it differs. Each cycle has its own list of steps, whose choice can change a carbon-bearing precursor's growth hundreds of times, and decide whether there is any. A full layer can jam, since a step's products need their whole size in it, which can give a false lack of growth. Growth can be very sensitive to those sizes: making one residue 7% smaller cut one cycle's a hundredfold, and giving fragments that differ only in H their own sizes, in place of one, moved some onsets by over 200 K, in several functionals alike. Growth counts as the film's where it's near its composition, the precursor doesn't go on depositing with its residues, and no one foreign solid stays favoured, with over one atom a nm² of its foreign elements on the face, through all the doses (in unlimited growth, the precursor's) of the last cycle, or of most of the last ones where they swing. One usually is after some dose, so a real film may be impure. Growth doesn't count as self-limited where a longer dose of the precursor, or of a co-reactant with Al or Zn, was found to raise the deposit steeply, to several layers. All four functionals put every checked deposition from a halide, a carbonyl or RuO4 too far uphill, by about half of its enthalpy's mean size, so a lack of growth, or etching, may be false even where they agree. This model missed our pass mark against published processes (70% of each outcome right, and temperatures within 50 K, better than guessing their median and 75% in order). So did an earlier version, whose cases guided its changes. It ran at its own doses, on flat faces, and is fitted to no case, but wasn't built blind to any. Growth counted, self-limited or not, at any temperature that the paper tried, unless one foreign solid stayed favoured. The figures are rev-vdW-DF2's. Its new cases are too few for a pass. Of 6 processes that grew the metal, it grew it in 3, but all of those are just old cases with one more dose. In 6 that grew an oxide or a nitride, it grew no metal, but nothing else either. For 7 precursors, its temperatures of decomposition were a mean 219 K from the published ones (42% of the absolute temperature; +162 K with its sign), or 120 K (23%; +40 K) if their carbon can become graphite, against 85 K for guessing their median. Many of the published ones are only upper bounds, and one is disputed. On the old cases, which are no test of the changes, it grew the metal in 19 of the 24 that did (RPBE in 4, and rev-vdW-DF2 in 2 if every adsorbate crowds every other), and wrongly in 3 of the 11 that didn't. It was off by 78 K (16%; +58 K) in 18 lowest reported temperatures of growth, against 47 K for guessing, and by 267 K (50%; +255 K) in 8 of decomposition, or 126 K (24%; +37 K) with graphite, against 86 K. Temperatures outside 50 to 650 °C count as those ends, and without graphite 9 of the 15 precursors didn't decompose below 650 °C. Most of the processes that grew the metal burn the ligands of Ru, Rh or Ir, and none confirms the model's growth from a chloride, or of a silicide or an aluminide. The model also missed our pass mark on published processes for Co, Cu, Ni, Pt, W and four nitrides, with no silicide or aluminide among them. They were listed beforehand, but the model was then changed after runs on closely related cycles, and a few weren't calculated. In rev-vdW-DF2 it grew the metal in 13 of 15 that did (7 if every adsorbate crowds every other, and 4 in RPBE), though two of those were only a Cu precursor's own decomposition. The count stayed at 13 until more of nitrogen's steps were added, which made it 14, but that came after these results had been seen, so the gain is no test. It grew the metal in just 2 of 12 more that had been set aside as poorer tests. It grew a conducting nitride in 2 of 10 that did, and only from 450 °C. Of 28 that gave an oxide, another nitride or nothing, it wrongly grew the conductor in 11 (4 with that crowding), and nothing in 14. With O₂ or O₃ as the only co-reactant, all 12 processes of Co, Cu, Ni and W really gave oxides, but it gave the metal in 7. It was off by a mean 122 K (23% of the absolute temperature; +89 K with its sign) in 11 lowest reported temperatures of growth, most of all on the nitrides, against 79 K for guessing their median. In 11 temperatures of decomposition, many only bounds and none on Cu or Ni, it was off by 264 K (51%; +264 K), or 135 K (26%; +84 K) with graphite, against 66 K. Those figures count as 650 °C the 2 that didn't grow below that, and the 7 that didn't decompose (1 with graphite)."], "members": [{"member": "NiSi(010)", "note": "Any metal from the precursor by itself grows at this compound face's rates, though it would soon cover the face, so such growth may be false. As the precursor lands, a ligand already lets go of much of its hold on the metal, so its binding includes that, and its first barriers aren't those of the whole molecule. Whether a search finds such a form is partly chance, and can make similar precursors' binding differ by over 2 eV. The precursor's carbon has no sink in the model's main runs, so any that stays shuts the face, and limits the growth by assumption. A lack of deposition by the precursor alone, or a window's upper end, is therefore no sign that it's stable. In the other limit, if its carbon can also become graphite with no barrier, which may be too easy, the precursor alone first goes on depositing at 175 °C in rev-vdW-DF2. Only bare C atoms and chains become graphite, so any other fragments can jam the face, and delay that by over 100 K. NiCl2 leaves as fast as its vapour pressure in the model allows at 425 °C in r²SCAN+rVV10. That rate is an upper bound, and the pressure can be several powers of ten off, so any etching, onset or end of growth there is unsure. Growth counts as self-limited at 500 °C in rev-vdW-DF2; 500 °C in optB88-vdW, though it's unlimited at a lower temperature. Only thresholds tell the two apart, so it may still rise in step with the dose. Growth counts as self-limited at 350 °C in optB88-vdW, but may not be saturated, since at up to 100 K less the deposit rises steeply with a longer dose. Near or below the simulated amounts of Ni*, DFT's layers rebuild the face or react, so their saturation is unsure, and a real face may go on reacting.", "rev-vdW-DF2": 0.0, "r²SCAN+rVV10": 0.0, "optB88-vdW": 0.0, "RPBE": 0.0}, {"member": "NiSi(111)", "note": "The precursor's carbon has no sink in the model's main runs, so any that stays shuts the face, and limits the growth by assumption. A lack of deposition by the precursor alone, or a window's upper end, is therefore no sign that it's stable. In the other limit, if its carbon can also become graphite with no barrier, which may be too easy, the precursor alone still stops up to 650 °C in rev-vdW-DF2. Other residues, or fragments that don't reach bare C, can still shut the face, so that is no sign of stability either. ", "rev-vdW-DF2": 0.0, "r²SCAN+rVV10": 0.0, "optB88-vdW": 0.0, "RPBE": 0.0}, {"member": "NiSi₂(111)", "note": "Any metal from the precursor by itself grows at this compound face's rates, though it would soon cover the face, so such growth may be false. The precursor's carbon has no sink in the model's main runs, so any that stays shuts the face, and limits the growth by assumption. A lack of deposition by the precursor alone, or a window's upper end, is therefore no sign that it's stable. In the other limit, if its carbon can also become graphite with no barrier, which may be too easy, the precursor alone first goes on depositing at 550 °C in rev-vdW-DF2. Only bare C atoms and chains become graphite, so any other fragments can jam the face, and delay that by over 100 K. Near or below the simulated amounts of Ni* and Cl*, DFT's layers rebuild the face or react, so their saturation is unsure, and a real face may go on reacting.", "rev-vdW-DF2": 0.0, "r²SCAN+rVV10": 0.0, "optB88-vdW": 0.0, "RPBE": 0.0}, {"member": "δ-Ni₂Si(100)", "note": "With shared crowding, 225 K. At 275 °C rev-vdW-DF2 favours solid C after Ni(CH2CHCH2)Cp, by 1.60 eV an atom; and C after SiHCl3, by 1.29 eV an atom. The model keeps such atoms on top, for another dose to remove, so a real film may be less pure, or that solid. Any metal from the precursor by itself grows at this compound face's rates, though it would soon cover the face, so such growth may be false. As the precursor lands, a ligand already lets go of much of its hold on the metal, so its binding includes that, and its first barriers aren't those of the whole molecule. Whether a search finds such a form is partly chance, and can make similar precursors' binding differ by over 2 eV. The precursor's carbon has no sink in the model's main runs, so any that stays shuts the face, and limits the growth by assumption. A lack of deposition by the precursor alone, or a window's upper end, is therefore no sign that it's stable. In the other limit, if its carbon can also become graphite with no barrier, which may be too easy, the precursor alone first goes on depositing at 475 °C in rev-vdW-DF2. Only bare C atoms and chains become graphite, so any other fragments can jam the face, and delay that by over 100 K. At 200 °C in r²SCAN+rVV10 the cycles don't settle, but swing, and their mean is given. Such swings need the model's uniform layer, and may not be real. Up to 400 °C the film is etched as NiCl2 in only some functionals (325 to 400 °C in RPBE), so that may be their error. At 325 °C that gas's vapour pressure is about 1e-2 Pa in rev-vdW-DF2, 1e-7 Pa in r²SCAN+rVV10, 1e-3 Pa in optB88-vdW and 1e8 Pa in RPBE. In rev-vdW-DF2 at 175 to 400 °C a dose converts or removes nearly all of the main solid in the one layer within reach, so with a deeper reach it might go on.", "rev-vdW-DF2": 300.0, "r²SCAN+rVV10": 300.0, "optB88-vdW": 300.0, "RPBE": 225.0}], "agreement": {"margin": 25.0, "all methods but RPBE": {"on_each_member's_sign": {"agree": 1, "disagree": 0, "too_close_to_tell": 3}, "on_each_pair's_order": {"agree": 3, "disagree": 0, "too_close_to_tell": 3}}, "all methods": {"on_each_member's_sign": {"agree": 1, "disagree": 0, "too_close_to_tell": 3}, "on_each_pair's_order": {"agree": 3, "disagree": 0, "too_close_to_tell": 3}}, "r²SCAN+rVV10 against rev-vdW-DF2": {"on_each_member's_sign": {"agree": 1, "disagree": 0, "too_close_to_tell": 3}, "on_each_pair's_order": {"agree": 3, "disagree": 0, "too_close_to_tell": 3}, "mean_difference": 0.0, "mean_absolute_difference_as_percent_of_the_mean_size": 0.0, "mean_absolute_difference_in_changes_between_members_as_percent_of_their_mean_size": 0.0}, "optB88-vdW against rev-vdW-DF2": {"on_each_member's_sign": {"agree": 1, "disagree": 0, "too_close_to_tell": 3}, "on_each_pair's_order": {"agree": 3, "disagree": 0, "too_close_to_tell": 3}, "mean_difference": 0.0, "mean_absolute_difference_as_percent_of_the_mean_size": 0.0, "mean_absolute_difference_in_changes_between_members_as_percent_of_their_mean_size": 0.0}, "RPBE against rev-vdW-DF2": {"on_each_member's_sign": {"agree": 1, "disagree": 0, "too_close_to_tell": 3}, "on_each_pair's_order": {"agree": 3, "disagree": 0, "too_close_to_tell": 3}, "mean_difference": -18.8, "mean_absolute_difference_as_percent_of_the_mean_size": 25.0, "mean_absolute_difference_in_changes_between_members_as_percent_of_their_mean_size": 25.0}}}]}